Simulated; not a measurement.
{"formula": "Fr5USe5", "space_group": "C2/m", "property": "Bader charges", "method": {"name": "r²SCAN+rVV10, with Bader's analysis of the density", "program": "our DFT code", "known_error": "In our tests on over 100 crystals, our DFT code's and VASP's mean charges of an element differed by 0.01 e in the median, and by about 0.3 e at most, in perchlorates, where our DFT code's match a calculation with all the electrons."}, "notes": ["A Bader charge is not an oxidation state: in a salt it's usually smaller, and in an alloy it also counts how the atoms share the space.", "Our own script averages the atoms' charges, and gives any maximum of the density on a bond between two like atoms of a non-metal or metalloid to those atoms.", "The values leave out spin–orbit coupling.", "The remaining notes are on the crystal's structure and ground state.", "Nearly all the compounds of Fr from which the hull is built are copies of like elements' compounds, so a missing competing phase is likelier than usual.", "A partly filled 5f shell has several states in r²SCAN, and a calculation can end in one that is up to 0.1 eV per atom above the lowest, with another gap and another ranking of the magnetic orders.", "The ground state's moments on uranium are the spins alone, without the orbital moments that spin–orbit coupling brings. The real moments on uranium, and their order, may be quite different, or they may vanish.", "r²SCAN puts the filled 5f levels of uranium too high and the empty ones too low, so the real gap may be much wider than r²SCAN's.", "With spin–orbit coupling a gap in r²SCAN+rVV10 is usually too narrow, so it needn't be nearer the real one than the gap without.", "r²SCAN+rVV10 can choose the wrong magnetic order, or give one to a crystal that really has none."], "caution": "The crystal's structure or ground state is in some doubt; see the notes after the results.", "values": {"mean_charges_e": {"Fr": 0.76, "U": 2.04, "Se": -1.17}, "mean_basin_volumes_Å3": {"Fr": 43.2, "U": 20.9, "Se": 41.1}}, "structure": {"cell": {"a": 17.427, "b": 6.079, "c": 9.674, "beta": 117.18}, "sites": [["Fr", "2a", 0, 0, 0], ["Fr", "4i", 0.2841, 0, 0.2289], ["Fr", "4i", 0.3611, 0, 0.7197], ["U", "2c", 0, 0, 0.5], ["Se", "2d", 0, 0.5, 0.5], ["Se", "4i", 0.1371, 0, 0.433], ["Se", "4i", 0.1205, 0, 0.8052]], "relaxed_in": "r²SCAN+rVV10", "starting_structure": "a guess, made by putting other elements into another crystal's structure, with its cell estimated from like compounds, by learned potentials and a fit to DFT's volumes"}, "ground_state": {"method": "r²SCAN+rVV10", "program": "our DFT code", "energy_above_hull_meV_per_atom": 37, "magnetic_order": "antiferromagnetic"}, "notes_on_the_results": {"notes": ["The basins leave out 3% of the cell, where the density is under 0.001 electrons per bohr³.", "The remaining notes are on the crystal's structure and ground state.", "The crystal's relaxation moved far from the starting structure.", "The ground state's band edges weren't searched for again with spin–orbit coupling, so its gap with that may be too wide."]}, "run_times": {"this_property": ["Our DFT code, r²SCAN+rVV10 single point with Bader charges (22 atoms, 48 k-points, spin-polarised): 4.2 min on 16 vCPUs (Intel Xeon)."]}}